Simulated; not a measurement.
{"series": "Adsorption of NF3 on layered materials", "what_changes": "the material", "about": "These values are gathered from the members' own records, and the series may have further members that aren't given here. A pair of members is compared in the methods that have both. The methods disagree on it if two put it in opposite orders, each by more than any stated margin, and it's otherwise too close to tell if one is within that margin. Signs are counted likewise. A percentage is null where the mean size is within the margin. Agreement between methods doesn't show that they're right.", "quantities": [{"quantity": "adsorption energy, in eV", "methods_and_checks": ["Plane-wave PAW DFT, with one adsorbate in a periodic slab's cell. A learned potential proposed the poses, r²SCAN+rVV10 relaxed the best, and the other functionals took its lowest structure, which they relaxed again on metals and left as it was elsewhere, so another form may be lower in them. Each value is for the lowest structure found in which the adsorbate stays whole, counted from the clean slab and the free adsorbate, and is negative for binding. A member that reacted in every start, or in effect in its lowest structure, is missing. Reactions weren't searched for and no barrier was calculated, so a member with no remark on a lower product may be only metastable too. Members can also differ in their cell, as each one's coverage shows, and unlike surfaces in their slab's thickness and in how fully they're ended."], "members": [{"member": "a free sheet of graphene", "note": "0.8 per nm²; no bond to the surface; its class is unchecked against measurements", "r²SCAN+rVV10": -0.21, "rev-vdW-DF2": -0.16, "RPBE-D3": -0.1}, {"member": "a free monolayer of h-BN", "note": "0.7 per nm²; no bond to the surface; its class is unchecked against measurements", "r²SCAN+rVV10": -0.2, "rev-vdW-DF2": -0.15, "RPBE-D3": -0.09, "HSE06-D3": -0.11, "ωB97M-V": -0.19}, {"member": "a free monolayer of MoS₂", "note": "0.7 per nm²; no bond to the surface; its class is unchecked against measurements", "r²SCAN+rVV10": -0.17, "rev-vdW-DF2": -0.15, "RPBE-D3": -0.11, "HSE06-D3": -0.16, "ωB97M-V": -0.19}, {"member": "a free monolayer of WS₂", "note": "0.7 per nm²; no bond to the surface; its class is unchecked against measurements", "r²SCAN+rVV10": -0.18, "rev-vdW-DF2": -0.15, "RPBE-D3": -0.12, "HSE06-D3": -0.17, "ωB97M-V": -0.19}, {"member": "a free monolayer of WSe₂", "note": "0.7 per nm²; no bond to the surface; its class is unchecked against measurements", "r²SCAN+rVV10": -0.18, "rev-vdW-DF2": -0.14, "RPBE-D3": -0.12, "HSE06-D3": -0.17, "ωB97M-V": -0.19}], "agreement": {"margin": 0.05, "all methods": {"on_each_member's_sign": {"agree": 5, "disagree": 0}, "on_each_pair's_order": {"agree": 0, "disagree": 0, "too_close_to_tell": 10}}, "rev-vdW-DF2 against r²SCAN+rVV10": {"on_each_member's_sign": {"agree": 5, "disagree": 0}, "on_each_pair's_order": {"agree": 0, "disagree": 0, "too_close_to_tell": 10}, "mean_difference": 0.038, "mean_absolute_difference_as_percent_of_the_mean_size": 20.2, "mean_absolute_difference_in_changes_between_members_as_percent_of_their_mean_size": null}, "RPBE-D3 against r²SCAN+rVV10": {"on_each_member's_sign": {"agree": 5, "disagree": 0}, "on_each_pair's_order": {"agree": 0, "disagree": 0, "too_close_to_tell": 10}, "mean_difference": 0.08, "mean_absolute_difference_as_percent_of_the_mean_size": 42.6, "mean_absolute_difference_in_changes_between_members_as_percent_of_their_mean_size": null}, "HSE06-D3 against r²SCAN+rVV10": {"on_each_member's_sign": {"agree": 4, "disagree": 0}, "on_each_pair's_order": {"agree": 0, "disagree": 0, "too_close_to_tell": 6}, "mean_difference": 0.03, "mean_absolute_difference_as_percent_of_the_mean_size": 16.4, "mean_absolute_difference_in_changes_between_members_as_percent_of_their_mean_size": null}, "ωB97M-V against r²SCAN+rVV10": {"on_each_member's_sign": {"agree": 4, "disagree": 0}, "on_each_pair's_order": {"agree": 0, "disagree": 0, "too_close_to_tell": 6}, "mean_difference": -0.0075, "mean_absolute_difference_as_percent_of_the_mean_size": 6.8, "mean_absolute_difference_in_changes_between_members_as_percent_of_their_mean_size": null}}}]}